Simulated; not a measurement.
{"formula": "Cs2LiGdAt6", "space_group": "Fm-3m", "property": "Bader charges", "method": {"name": "r²SCAN+rVV10, with Bader's analysis of the density", "program": "our DFT code", "known_error": "In our tests on over 100 crystals, our DFT code's and VASP's mean charges of an element differed by 0.01 e in the median, and by about 0.3 e at most, in perchlorates, where our DFT code's match a calculation with all the electrons."}, "notes": ["A Bader charge is not an oxidation state: in a salt it's usually smaller, and in an alloy it also counts how the atoms share the space.", "Our own script averages the atoms' charges, and gives any maximum of the density on a bond between two like atoms of a non-metal or metalloid to those atoms.", "The values leave out spin–orbit coupling.", "The remaining notes are on the crystal's structure and ground state.", "Nearly all the compounds of At from which the hull is built are copies of like elements' compounds, so a missing competing phase is likelier than usual.", "Spin–orbit coupling, left out unless a result names it, is strong in At. In our r²SCAN tests it raised four astatides' formation energies by 0.2 eV per At atom, lowered KAtF₄'s by as much, and narrowed the astatides' gaps by up to 0.9 eV.", "The gap in r²SCAN+rVV10 is typically 20 to 30% too narrow, by our tests.", "With spin–orbit coupling a gap in r²SCAN+rVV10 is usually too narrow, so it needn't be nearer the real one than the gap without.", "r²SCAN+rVV10 can choose the wrong magnetic order, or give one to a crystal that really has none."], "caution": "The crystal's structure or ground state is in some doubt; see the notes after the results.", "values": {"mean_charges_e": {"Cs": 0.84, "Li": 0.9, "Gd": 1.78, "At": -0.73}, "mean_basin_volumes_Å3": {"Cs": 44.1, "Li": 4.2, "Gd": 18.7, "At": 57.6}}, "structure": {"cell": {"a": 12.229}, "sites": [["Cs", "8c", 0.25, 0.25, 0.25], ["Li", "4a", 0, 0, 0], ["Gd", "4b", 0.5, 0.5, 0.5], ["At", "24e", 0.2459, 0, 0]], "relaxed_in": "r²SCAN+rVV10", "starting_structure": "a guess, made by putting other elements into another crystal's structure, with its cell estimated from like compounds, by learned potentials and a fit to DFT's volumes"}, "ground_state": {"method": "r²SCAN+rVV10", "program": "our DFT code", "energy_above_hull_meV_per_atom": 11, "magnetic_order": "antiferromagnetic", "kind_of_order_is_decided_in_this_method": false}, "notes_on_the_results": {"notes": ["The remaining notes are on the crystal's structure and ground state.", "The magnetic order is undecided, since the lowest states are too close to rank with confidence. The spins lie 8.6 Å or more apart and hardly couple, so they would be paramagnetic at all but the lowest temperatures.", "The ground state's band edges weren't searched for again with spin–orbit coupling, so its gap with that may be too wide."]}, "run_times": {"this_property": ["Our DFT code, r²SCAN+rVV10 single point with Bader charges (20 atoms, 54 k-points, spin-polarised): 2.3 min on 16 vCPUs (Intel Xeon)."]}}